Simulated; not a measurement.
{"series": "Adsorption of SiH3(NSi2H6) on monoclinic HfO₂(-111)", "what_changes": "how the surface is ended", "about": "These values are gathered from the members' own records, and the series may have further members that aren't given here. A pair of members is compared in the methods that have both. The methods disagree on it if two put it in opposite orders, each by more than any stated margin, and it's otherwise too close to tell if one is within that margin. Signs are counted likewise. A percentage is null where the mean size is within the margin. Agreement between methods doesn't show that they're right.", "quantities": [{"quantity": "adsorption energy, in eV", "methods_and_checks": ["Plane-wave PAW DFT, with one adsorbate in a periodic slab's cell. A learned potential proposed the poses, r²SCAN+rVV10 relaxed the best, and the other functionals took its lowest structure, which they relaxed again on metals and left as it was elsewhere, so another form may be lower in them. Each value is for the lowest structure found in which the adsorbate stays whole, counted from the clean slab and the free adsorbate, and is negative for binding. A member that reacted in every start, or in effect in its lowest structure, is missing. Reactions weren't searched for and no barrier was calculated, so a member with no remark on a lower product may be only metastable too. Members can also differ in their cell, as each one's coverage shows, and unlike surfaces in their slab's thickness and in how fully they're ended."], "members": [{"member": "bare monoclinic HfO₂(-111)", "note": "0.8 per nm²; Si bonded to the surface's O at 1.67 Å; the search also met a lower product of a reaction, at -2.66 eV in r²SCAN+rVV10; its class is unchecked against measurements", "r²SCAN+rVV10": -1.86, "rev-vdW-DF2": -1.43, "RPBE-D3": -1.28, "HSE06-D3": -2.2, "ωB97M-V": -1.98}, {"member": "chlorinated monoclinic HfO₂(-111), with 2.3 terminal Cl and 6.9 bridging Cl per nm²", "note": "0.8 per nm²; no bond to the surface; its class is unchecked against measurements", "r²SCAN+rVV10": -0.44, "rev-vdW-DF2": -0.41, "RPBE-D3": -0.45, "HSE06-D3": -0.65, "ωB97M-V": -0.54}, {"member": "fluorinated monoclinic HfO₂(-111), with 18.3 F per nm²", "note": "0.8 per nm²; H bonded to the surface's Hf at 2.14 Å, with 1 Hf–F bond of the slab opened; counted from a metastable form of the clean slab; its class is unchecked against measurements", "r²SCAN+rVV10": -0.68, "rev-vdW-DF2": -0.56, "RPBE-D3": -0.54, "HSE06-D3": -0.89, "ωB97M-V": -0.7}, {"member": "hydroxylated monoclinic HfO₂(-111), with 2.3 terminal OH and 2.3 bridging OH per nm²", "note": "0.8 per nm²; N bonded to the surface's Hf at 2.43 Å; its class is unchecked against measurements", "r²SCAN+rVV10": -1.36, "rev-vdW-DF2": -0.93, "RPBE-D3": -0.82, "HSE06-D3": -1.69, "ωB97M-V": -1.48}, {"member": "hydroxylated monoclinic HfO₂(-111), with 2.3 terminal OH, 2.3 bridging OH and 2.3 H₂O per nm²", "note": "0.8 per nm²; N bonded to the surface's Hf at 2.36 Å; its class is unchecked against measurements", "r²SCAN+rVV10": -0.74, "rev-vdW-DF2": -0.35, "RPBE-D3": -0.32, "HSE06-D3": -1.12, "ωB97M-V": -0.82}], "agreement": {"margin": 0.05, "all methods": {"on_each_member's_sign": {"agree": 5, "disagree": 0}, "on_each_pair's_order": {"agree": 8, "disagree": 2}}, "rev-vdW-DF2 against r²SCAN+rVV10": {"on_each_member's_sign": {"agree": 5, "disagree": 0}, "on_each_pair's_order": {"agree": 8, "disagree": 2}, "mean_difference": 0.28, "mean_absolute_difference_as_percent_of_the_mean_size": 27.6, "mean_absolute_difference_in_changes_between_members_as_percent_of_their_mean_size": 31.5}, "RPBE-D3 against r²SCAN+rVV10": {"on_each_member's_sign": {"agree": 5, "disagree": 0}, "on_each_pair's_order": {"agree": 8, "disagree": 2}, "mean_difference": 0.334, "mean_absolute_difference_as_percent_of_the_mean_size": 33.3, "mean_absolute_difference_in_changes_between_members_as_percent_of_their_mean_size": 44.9}, "HSE06-D3 against r²SCAN+rVV10": {"on_each_member's_sign": {"agree": 5, "disagree": 0}, "on_each_pair's_order": {"agree": 10, "disagree": 0}, "mean_difference": -0.294, "mean_absolute_difference_as_percent_of_the_mean_size": 28.9, "mean_absolute_difference_in_changes_between_members_as_percent_of_their_mean_size": 13.4}, "ωB97M-V against r²SCAN+rVV10": {"on_each_member's_sign": {"agree": 5, "disagree": 0}, "on_each_pair's_order": {"agree": 10, "disagree": 0}, "mean_difference": -0.088, "mean_absolute_difference_as_percent_of_the_mean_size": 8.7, "mean_absolute_difference_in_changes_between_members_as_percent_of_their_mean_size": 6.8}}}]}